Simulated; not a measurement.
{"formula": "CsMgAlH6", "space_group": "Imma", "property": "orbital make-up of the electronic states", "method": {"name": "r²SCAN, with Löwdin's projections of the states", "program": "our DFT code", "known_error": "In our tests on 61 crystals, our DFT code and VASP agreed within 0.05 eV on a centre and 1 point on a share nine times in ten, but another choice of orbitals often changes a share by 10 to 60% of itself, and typically moves a centre by 0.1 eV, or by 0.3 for an early metal's d and 0.7 for a metal's p."}, "notes": ["Our DFT code projects the states on free atoms' orbitals, made orthogonal by Löwdin's method, and our own script averages over energy, so counts and shares are approximate.", "A shell's centre is the mean energy of the middle 80% of its filled states, over all its element's atoms, and its marks are the means around their 10% and 90% points. Its count includes its share of the bonds, so a formally empty shell has one too.", "Energies are from the valence-band top, and states are counted down to −12 eV, or −17 for Cs 5p and Al 3p. A shell may have gaps between its marks, so its centre is a mean and needn't be a level. Weight in a distant band can pull a mark far out, and the centre too.", "The shares of the highest filled and the lowest empty state are means over any states that are degenerate with them. Those within 0.3 eV can differ, since a flatter band nearby can outweigh that state.", "The empty d shell of Cs isn't projected on, so the other atoms' shares take in part of that weight.", "These states are calculated without spin–orbit coupling, which would split Cs 5p.", "The remaining notes are on the crystal's structure and ground state.", "The gap in r²SCAN is typically 20 to 30% too narrow, by our tests."], "caution": "Some of these results are doubtful; see the notes after them.", "structure": {"cell": {"a": 6.769, "b": 6.963, "c": 9.686}, "sites": [["Cs", "4e", 0, 0.25, 0.6161], ["Mg", "4a", 0, 0, 0], ["Al", "4c", 0.25, 0.25, 0.25], ["H", "4e", 0, 0.25, 0.3013], ["H", "4e", 0, 0.25, 0.9212], ["H", "16j", 0.209, 0.074, 0.1289]], "relaxed_in": "r²SCAN", "starting_structure": "a guess, made by putting other elements into another crystal's structure, and relaxing or resizing it with learned potentials"}, "values": {"filled_shells": {"Cs 5p": {"electrons_per_atom": 6.0, "centre_eV": -7.92, "lower_mark_eV": -8.4, "upper_mark_eV": -6.8}, "Al 3p": {"electrons_per_atom": 1.9, "centre_eV": -3.25, "lower_mark_eV": -6.1, "upper_mark_eV": -1.8}, "H 1s": {"electrons_per_atom": 1.4, "centre_eV": -2.43, "lower_mark_eV": -6.0, "upper_mark_eV": -0.6}}, "shares_within_0.3_eV_of_the_valence_band_top_percent": {"H 1s": 96, "Al 3p": 1, "the rest": 3}, "shares_within_0.3_eV_of_the_conduction_band_bottom_percent": {"Al 3p": 9, "H 1s": 9, "the rest": 82}, "shares_of_the_highest_filled_state_percent": {"H 1s": 98, "the rest": 2}, "shares_of_the_lowest_empty_state_percent": {"the rest": 100}}, "ground_state": {"method": "r²SCAN", "program": "our DFT code", "energy_above_hull_meV_per_atom": 0, "magnetic_order": "none"}, "notes_on_the_results": {"notes": ["The highest energy at which Cs 5p holds most of the states is −7.55 eV, with no empty range between that and the next filled states.", "The rest of the states lies in shells that aren't named, such as most elements' outer s, or in no orbital, as between the atoms. At the conduction-band bottom it is so large that the named shells are a poor description. Most metals' empty p shells aren't projected on, so their neighbours' counts and shares take in part of that weight."]}, "run_times": {"this_property": ["Our DFT code, r²SCAN single point with density of states (18 atoms, 5×5×5 k-mesh, 12×12×12 k-mesh for the density of states): 27 s on 16 vCPUs (Intel Xeon)."]}}